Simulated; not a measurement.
{"formula": "La3Pt2AuIn3", "space_group": "P-62m", "property": "plasma frequency and Fermi velocity", "method": {"name": "r²SCAN", "program": "The DFT code and BoltzTraP2 26.3.1", "known_error": "In our tests on 28 metals, its plasma frequencies missed the measured ones by 13% in the median and were mostly too high, most of all in the magnets Fe and FeSn, at 1.7 and 2.6 times the measured."}, "notes": ["BoltzTraP2 interpolated the bands from 108 irreducible k-points. The sums over the Fermi surface are at 300 K, without spin–orbit coupling. The plasma frequency is Drude's, unscreened. All electrons are taken to have one mean free path λ, which isn't calculated. Correlations that make electrons heavier are left out."], "values": {"plasma_frequency_eV": 3.23, "rms_fermi_velocity_1e5_m_per_s": 4.38, "resistivity_times_mean_free_path_1e-16_ohm_m2": 22.9, "lowest_plasma_frequency_eV": 2.15, "highest_plasma_frequency_eV": 4.7, "resistivity_times_mean_free_path_along_best_axis_1e-16_ohm_m2": 11.1, "resistivity_times_mean_free_path_along_worst_axis_1e-16_ohm_m2": 48.8}, "structure": {"cell": {"a": 7.845, "c": 4.129}, "sites": [["La", "3f", 0.4169, 0, 0], ["Pt", "2d", "1/3", "2/3", 0.5], ["Au", "1a", 0, 0, 0], ["In", "3g", 0.7458, 0, 0.5]], "relaxed_in": "r²SCAN", "starting_structure": "a guess, made by putting other elements into another crystal's structure, and relaxing or resizing it with learned potentials"}, "ground_state": {"method": "r²SCAN", "program": "dft", "energy_above_hull_meV_per_atom": 0, "magnetic_order": "none"}, "notes_on_the_results": {"notes": ["The plasma frequency is 2.15 eV in the ab plane and 4.70 along c, with a root mean square of 3.23. On their own k-mesh, these sums have 0.51 states per eV and atom at the Fermi level.", "The resistivity times λ is 48.8 × 10⁻¹⁶ Ω m² in the ab plane and 11.1 along c, with a harmonic mean of 22.9."]}, "run_times": {"this_property": ["r²SCAN single point with band energies (9 atoms, 250 k-points, bands at 42 k-points): 26 s on 4 vCPUs (AMD EPYC).", "r²SCAN single point with band energies, 2 runs (9 atoms, 250 k-points): 17 s (bands at 108 k-points) and 30 s (bands at 320 k-points) on 16 vCPUs (AMD EPYC).", "BoltzTraP2, band interpolation and Boltzmann transport, 2 runs (9 atoms, 6 bands): 5 s (42 irreducible k-points) and 5 s (108 irreducible k-points) on 4 vCPUs (AMD EPYC).", "Together these used 15 vCPU-minutes."]}}